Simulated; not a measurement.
{"what": "Reduction of Cr(VI) with 3 × fluoride, at a net charge of 0, to Cr(III), with a proton for each electron", "ligand": {"name": "fluoride", "as_a_neutral_molecule": "HF", "SMILES_without_its_movable_protons,_and_with_its_donors_numbered": "[F-:1]"}, "about": "An equilibrium in water at 25 °C and infinite dilution, of the sort that decides what wet etches, cleans and polishes dissolve and keep in solution. A complex here has one central atom, and is given in its lowest form found, with whatever number of bound waters that has. Ions and ligands are crossed to fill series, so many of these species would really precipitate, polymerise or react further, or form too slowly to be seen, and none of that is considered.", "series": ["Reduction of M(VI) with 3 × fluoride, at a net charge of 0, to M(III), with a proton for each electron", "Reduction of Cr(VI) with 3 × L, at a net charge of 0, to Cr(III), with a proton for each electron", "Reduction of Cr(VI) with n × fluoride, at a net charge of 0, to Cr(III), with a proton for each electron", "Reduction of Cr(VI) with 3 × fluoride, at a net charge of q, to Cr(III), with a proton for each electron"], "method": "The learned potential OrbMol-v2, with a cheap continuum and corrections from DFT, searched the number of bound waters, the donors, the protons' places, the shape and the conformation. The lowest forms were then relaxed in B3LYP-D4 by PySCF, in C-PCM water with SMD's radii, with def2-SVP on H to F, def2-TZVP on heavier atoms (less the main groups' f functions), and diffuse functions on N, chalcogens and halogens.", "no_result": "No stable form of Cr(VI) with 3 × fluoride, at a net charge of 0, was found. As DFT relaxed it: in 9 attempts, a ligand came off the centre. That doesn't show that there is none.", "run_times": ["a search by a learned potential (OrbMol-v2, with a cheap continuum), with single points and forces by B3LYP-D4 in C-PCM water in PySCF, 2 runs (10 to 13 atoms): 105 to 276 s each on 8 vCPUs (AMD EPYC).", "relaxation of the likeliest forms by B3LYP-D4 in C-PCM water, in PySCF, 2 runs (3 to 10 atoms): 17 to 339 s each on 4 vCPUs (AMD EPYC, Intel Xeon).", "a search by a learned potential (OrbMol-v2, with a cheap continuum), with single points by B3LYP-D4 in C-PCM water in PySCF, 2 runs (3 to 13 atoms): 18 to 135 s each on 8 vCPUs (AMD EPYC, Intel Xeon).", "vibrations by B3LYP-D4 in C-PCM water, in PySCF, 2 runs (2 to 3 atoms): 5 to 7 s each on 4 vCPUs (AMD EPYC).", "def2-TZVPD single points in PySCF, in four functionals in SMD water, and in ωB97M-V also in C-PCM and a vacuum, 6 runs (2 to 13 atoms): 5 to 310 s each on 4 vCPUs (AMD EPYC).", "relaxation of the likeliest forms by B3LYP-D4 in C-PCM water, in PySCF, 3 runs (13 atoms): 115 to 288 s each on 8 vCPUs (AMD EPYC).", "vibrations by B3LYP-D4 in C-PCM water, in PySCF (13 atoms): 202 s on 16 vCPUs (Intel Xeon).", "a search of outer waters by a learned potential (OrbMol-v2, with a cheap continuum) (49 atoms): 914 s on 32 vCPUs (AMD EPYC).", "relaxation with outer waters by B3LYP-D4 in C-PCM water, in PySCF (49 atoms): 1,059 s on 16 vCPUs (AMD EPYC).", "vibrations with outer waters by B3LYP-D4 in C-PCM water, in PySCF, 3 runs (49 atoms): 1,217 to 1,474 s each on 32 vCPUs (AMD EPYC, Intel Xeon).", "def2-TZVPD single points in PySCF, in three functionals in SMD water (49 atoms): 1,602 s on 16 vCPUs (Intel Xeon).", "relaxation by B3LYP-D4 in C-PCM water, in PySCF (2 atoms): 17 s on 4 vCPUs (AMD EPYC)."]}